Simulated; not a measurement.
{"formula": "Y3Ga5ZrO14", "space_group": "P321", "property": "elastic stiffness", "method": {"name": "r²SCAN, from the stresses under strains of about 1% with the atoms relaxed, at 0 K", "program": "dft", "known_error": "In our tests of r²SCAN on semiconductors and insulators without moments, the bulk modulus was typically 6% from the measured one (167 crystals), and the shear modulus 4%, mostly too high (57)."}, "notes": ["The constants are the independent ones, in Voigt's notation, with x along a and y in the plane of a and b.", "The first three moduli are a polycrystal's, as Hill's means of Reuss's and Voigt's bounds, and they give the sound speeds and the Debye temperature. The hydrostatic bulk modulus is a single crystal's, in the limit of zero pressure. The minimum conductivity is Cahill's estimate of what vibrations alone would carry in the same solid fully disordered, at high temperature, and isn't the crystal's.", "An elastically stable crystal can still have unstable vibrations.", "The remaining notes are on the crystal's structure and ground state.", "The gap in r²SCAN is typically 20 to 30% too narrow, by our tests."], "values": {"bulk_modulus_GPa": 145, "shear_modulus_GPa": 33.9, "young_modulus_GPa": 94.4, "poisson_ratio": 0.39, "elastically_stable": true, "elastic_constants_GPa": {"C11": 185, "C12": 119, "C13": 103, "C33": 305, "C44": 21.5, "C14": -4.0}, "density_g_per_cm3": 5.45, "hydrostatic_bulk_modulus_GPa": 142, "bulk_modulus_bounds_GPa": [142, 147], "shear_modulus_bounds_GPa": [29.4, 38.5], "universal_anisotropy_index": 1.6, "bulk_over_shear_modulus": 4.26, "young_moduli_along_x_y_z_GPa": [101, 101, 236], "linear_compressibilities_along_x_y_z_per_TPa": [2.83, 2.83, 1.37], "longitudinal_sound_speed_km_per_s": 5.9, "transverse_sound_speed_km_per_s": 2.5, "mean_sound_speed_km_per_s": 2.82, "debye_temperature_K": 364, "minimum_lattice_thermal_conductivity_W_per_m_K": 1.1}, "structure": {"cell": {"a": 8.015, "c": 5.097}, "sites": [["Y", "3e", 0.4256, 0, 0], ["Ga", "2d", "1/3", "2/3", 0.4641], ["Ga", "3f", 0.7533, 0, 0.5], ["Zr", "1a", 0, 0, 0], ["O", "2d", "1/3", "2/3", 0.8182], ["O", "6g", 0.072, 0.2333, 0.7507], ["O", "6g", 0.1338, 0.6718, 0.2873]], "relaxed_in": "r²SCAN", "starting_structure": "a guess, made by putting other elements into another crystal's structure, and relaxing or resizing it with learned potentials"}, "ground_state": {"method": "r²SCAN", "program": "dft", "energy_above_hull_meV_per_atom": 80, "magnetic_order": "none"}, "run_times": {"this_property": ["r²SCAN relaxation in a fixed cell for the elastic constants, 5 runs (23 atoms, 72 k-points): from 8 s (4 steps) to 52 s (7 steps) on 16 vCPUs, summing to 2.7 min."]}}